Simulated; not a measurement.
{"film": "amorphous In–Ga–Zn oxide (In:Ga:Zn = 2:1:1)", "defect": "one Cl in place of an O", "series": "Cl atoms in place of O in amorphous In–Ga–Zn oxide (In:Ga:Zn = 2:1:1), from site to site", "method": "Plane-wave PAW DFT in our DFT code, at the one k-point (¼, ¼, ¼) and at the film's own fixed lattice. r²SCAN found the structures, with the middle of a smooth cutoff at 330 eV in the searches and then at 540 eV. HSE06, DD-PBE0 and HISS are single points at those structures, at 510 eV. DD-PBE0 has 1/ε∞ = 0.267 of exact exchange, by the film's calculated ε∞, and HISS is a double range-separated hybrid. An even number of electrons was relaxed without spin, and then tested for a lower magnetic state in r²SCAN, but not in the hybrids. \"HSE06, relaxed\" is no single point, but has each structure converged again in HSE06. At each charge DFT relaxed starting structures about the site. Where a first round of those gave a form of the wanted sort, with an even number of electrons, a learned potential proposed more. The lowest form of that sort was taken, which needn't be the lowest in the cell. Where hops were searched, it then settled, step by step, into any lower minimum that it reaches with its charge kept, either over less than 0.2 eV or, if that minimum is no hop away, by a way no higher than its lowest hop. The film wasn't annealed about it. At +1 it's the ion Cl⁻ at the chosen O's site, or within 2.5 Å of it. At −1, r²SCAN searched for a form that traps two further electrons on metals, of which one lies within 4.2 Å of that site or of the ion. Where there is none, or the level (+1/−1) lies over the conduction edge, it's a shallow donor as far as this search shows, and any such trap is at most metastable. Its starts had the ion at or beside its site, so that form and level are for an ion that has had no time to diffuse away. Parting into a neutral vacancy and a distant ion is often lower, and is estimated apart, where both were calculated. That adds the vacancy's formation energy to that of the added ion that is its cell's lowest in r²SCAN, with no interaction or barrier. Charge 0 wasn't searched, since all three traps of one electron that we tested gave it to the band in a larger cell. A hop moves the defect by over 1.5 Å, or changes which anions are bonded to each other. It keeps its charge all the way, and in r²SCAN has a barrier back of at least 0.15 eV. Ways on which the charge leaves for a band weren't aimed at, and don't count. A move of under 2.5 Å counts only if the ion both loses a metal and gains one. Changing places with an O was hardly searched. A hop may only cross the void that it's in, and leaving that can take several times as much, so the lowest doesn't show how mobile it is. Its hops were aimed at places between the film's atoms. Most leave its own site vacant, though an O may move in. Those by way of a second vacancy, which may be far lower, weren't searched. A hop's barrier is r²SCAN's highest saddle over the start, with no zero-point energy or correction for images. Where it has several, those within 0.1 eV of that one were tested too, and some lower ones, as where its prefactor is large. Its rate adds the waiting time over any of them that lengthens the wait by a quarter or more in some method. An untested one may still be the slowest. A rate is along that one way, and counts no time in any minimum but the start. A hop's end may fall further. A single hop may be undone, so these aren't the activation energies of diffusion. Climbing-image nudged elastic bands (NEBs) ran towards the likeliest neighbouring minima. A saddle was sought at each hump, and any that converged was relaxed down both sides, until saddles, or NEBs with no hump, joined the two ends, or a few rounds had run. The lowest hops found are given, with each sort of end in turn. Rates are from harmonic transition-state theory with quantum modes and no thermal expansion, times Skodje and Truhlar's tunnelling factor for a parabolic barrier. A prefactor is one saddle's rate divided by exp(−barrier/kT), so it includes the zero-point energy, which the barrier leaves out. Every method's rate has r²SCAN's prefactor, in which any other mode within 15 cm⁻¹ of zero counts as 15. The modes are the whole cell's, at the lower cutoff. Structures and charges are r²SCAN's. A way that was still unjoined after a few rounds of NEBs was dropped, unless those put it under every joined hop, in which case more were run. In, Ga and Zn count as bonded to O, F or N within 2.65, 2.35 and 2.5 Å, and to Cl within 0.35 more. Two anions are bonded within 2.1 Å, or 2.3 with Cl. A metal's count of O leaves out an added O₂. Its bond to O is broken or made if it passes that length by 0.15 Å on both sides.", "film's_making": "The film is modelled by 8 cubic, periodic and stoichiometric cells of 171 atoms, with no surface and no hydrogen of their own. A learned potential cooled each from a melt, at 10 K/ps from 1,900 to 700 K, at no pressure. r²SCAN relaxed the cells to zero pressure, though a cube keeps a shear stress of about 1 GPa, and aged them: it put a vacancy (neutral, and +2) or a proton at each O, or a hydride beside each metal atom, relaxed, undid that and relaxed again, and kept any form that was over 0.04 eV lower with no O–O or metal–metal bond. A wider search can still find lower ones. A sputtered or ALD film isn't made so, and its structure may differ.", "known_errors": "At 14 sites of seven such defects in two compositions, r²SCAN's search was repeated with about twice the starts and paths. Two, of F and Cl in an O's place, found lower starts and hadn't ended. Of the others' 14 lowest barriers, eight stayed within 0.05 eV, and six fell, by 3 to 23%, so a lower hop is often missed. Converged again in cells four times as large, in r²SCAN at the lower cutoff, 13 barriers moved by 0.06 eV (root mean square; 4% of their mean), and one of them by about 20%. Another, which moves 26 atoms, didn't converge there. At the same structures, 94 r²SCAN barriers, none of them O₂'s, differed in VASP by 0.05 eV (root mean square; 4% of their mean), and the oxide ion's by 9%. Against the RPA at the same structures, 131 barriers of F, Cl, N₂ and the oxide ion differed by 8% in r²SCAN, 4% in HSE06, 5% in DD-PBE0 and 14% in HISS (root mean squares, over their mean of 1.3 eV). These defects' prefactors weren't tested, and nor was the harmonic approximation.", "lab_check": "We know of no measured barrier or rate that is surely this defect's, so these values are unchecked.", "cell": {"atoms": "In36 Ga18 Zn18 O99", "side_Å": 13.01, "film's_density_g/cm³": 6.1}, "site": "cell 2, site 107 (In3Zn), an O that was chosen at random, apart from its cell's others", "charges": [{"charge": "+1", "start": {"it_is": "a chloride ion", "its_anions": [{"atom": "Cl", "its_metals_(and_how_many_O_each_has)": "In at 2.52 Å (5 O), In at 2.63 Å (6 O), In at 2.92 Å (5 O)", "Bader_charge_e": -0.65}]}, "search": "18 relaxations at neighbouring places, 15 NEBs and 14 saddles, some of which may be the same", "hops": [{"hop": "Cl moves to another place", "its_move_Å": 3.79, "its_metals": {"kept": "In", "lost": "In2", "gained": "InZn"}, "from_its_site_at_the_start_and_the_end_Å": [0.9, 3.1], "an_O_ends_within_1_Å_of_where_it_was": false, "saddles_on_the_way": 6, "film's_change": {"furthest_move": "Cl by 3.79 Å", "move_over_0.5_Å": "1 Cl, 11 O, 2 Zn and 2 Ga", "bonds_broken": "4 In–O, 2 Ga–O and 3 Zn–O", "bonds_made": "4 In–O, 1 Ga–O and 4 Zn–O"}, "saddle": {"its_unstable_mode_moves_most": "O", "its_anions": [{"atom": "Cl", "its_metals_(and_how_many_O_each_has)": "In at 2.41 Å (3 O), In at 2.51 Å (5 O), Zn at 2.62 Å (4 O)", "Bader_charge_e": -0.58}], "moving_O's_metals": "In at 1.99 Å (6 O), In at 2.02 Å (6 O)", "atoms_within_3.5_Å_of_the_moving_O_xyz": "O 0.00 0.00 0.00; In -1.44 -1.08 -0.84; In 1.13 1.64 -0.36; Cl 0.99 -0.89 2.32; O 2.56 0.13 -0.97; In 2.60 -1.13 0.55; O -2.24 0.86 -1.62; In -2.34 1.55 0.71; O -0.59 2.58 1.25; O -2.89 -0.45 0.76; O 0.49 0.90 -3.00; O -1.09 -2.80 1.02; O -0.11 3.10 -1.32; Ga -1.00 1.95 -2.56; O -0.88 -1.93 -2.70", "imaginary_wavenumber_cm⁻¹": 129}, "end": {"it_is": "a chloride ion", "its_anions": [{"atom": "Cl", "its_metals_(and_how_many_O_each_has)": "In at 2.50 Å (5 O), Zn at 2.53 Å (4 O), In at 2.55 Å (4 O)", "Bader_charge_e": -0.63}]}, "end_over_the_start_eV": {"r²SCAN": 1.21, "HSE06": 1.19, "DD-PBE0": 1.18, "HISS": 1.09, "HSE06, relaxed": 1.18}, "barrier_eV": {"r²SCAN": 1.68, "HSE06": 1.55, "DD-PBE0": 1.53, "HISS": 1.33, "HSE06, relaxed": 1.55}, "barrier's_range_across_methods": {"eV": 0.35, "percent_of_their_mean": 23}, "zero-point_change_eV": 0.08, "rates": {"100 °C": {"prefactor_THz": 0.28, "log10_of_the_rate_per_second": {"r²SCAN": -11.2, "HSE06": -9.5, "DD-PBE0": -9.2, "HISS": -6.5, "HSE06, relaxed": -9.5}, "range_in_decades": 4.7}, "250 °C": {"prefactor_THz": 0.44, "log10_of_the_rate_per_second": {"r²SCAN": -4.5, "HSE06": -3.3, "DD-PBE0": -3.1, "HISS": -1.2, "HSE06, relaxed": -3.3}, "range_in_decades": 3.3}, "400 °C": {"prefactor_THz": 0.54, "log10_of_the_rate_per_second": {"r²SCAN": -0.8, "HSE06": 0.1, "DD-PBE0": 0.3, "HISS": 1.8, "HSE06, relaxed": 0.1}, "range_in_decades": 2.6}}, "notes": ["Much of the cell rearranges on the way, so its barrier and prefactor may depend strongly on the cell's size."]}], "barriers_of_the_other_hops_that_were_found,_in_r²SCAN_at_the_lower_cutoff_eV": [2.82, 3.0, 3.22], "notes": ["r²SCAN's search also met a minimum 0.74 eV under the start, with the defect 2.3 Å away and 10 of the atoms moved by over 0.5 Å."]}], "note_on_the_runs": "A run of rough relaxations has up to four, with the time of all and the steps of the longest.", "run_times": ["rough r²SCAN relaxations of a search, in our DFT code, 5 runs (171 atoms): 627 to 3,921 s each on 4 vCPUs (AMD EPYC, Intel Xeon).", "rough r²SCAN bands, with their saddles and descents, in our DFT code, 15 runs (171 atoms): 359 to 5,525 s each on 4 vCPUs (AMD EPYC, Intel Xeon).", "r²SCAN saddle search and single point, in our DFT code (171 atoms): 215 s on 8 vCPUs (AMD EPYC).", "single points in HSE06, DD-PBE0, HISS, with the search for lower states, in our DFT code, 2 runs (171 atoms): 46 to 48 s each on one H100.", "HSE06 saddle search and single point, in our DFT code (171 atoms): 38 s on one H100.", "r²SCAN relaxation and single point, in our DFT code (171 atoms): 173 s on 8 vCPUs (AMD EPYC).", "HSE06 relaxation and single point, in our DFT code (171 atoms): 24 s on one H100.", "the whole cell's rough r²SCAN force constants, by finite differences, in our DFT code (171 atoms): 13,293 s on 4 vCPUs (AMD EPYC).", "the whole cell's rough r²SCAN force constants, by finite differences, in our DFT code (171 atoms): 203 s on one H100."]}